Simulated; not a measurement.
{"material": "I4₁md NbP(001) on P6₃/mmc BaAgSb(10-10)", "family": "metals on semiconductors and insulators", "design": {"substrate": "BaAgSb", "film": "NbP", "fit": 1}, "method": "One abrupt interface between two stoichiometric slabs in vacuum, at 0 K, with the film strained to the substrate. The bulk runs that line the slabs up are on that build too, but HSE06's edges are from an earlier one, and keep the places that they have there against the middle of r²SCAN+rVV10's gap. Indices are on the axes of each space group's standard setting. Each crystal was relaxed beforehand in r²SCAN+rVV10 in VASP. The learned potential PET-MAD ranked its faces and endings, and with D3 chose the arrangement, and but for magnetic metals and some other magnets set the film's thinning and inner displacements and each slab's far face, which DFT holds as they are. On earlier builds of our DFT code (PAW, 480 eV, dipole correction), r²SCAN+rVV10 first relaxed up to 6 Å on each side of the interface, and the same atoms of each slab alone, for up to three pairs of endings. The reported pair is the one that then had the highest work of separation less the cost of its two cuts, which is the potential's less what the bare slabs gain in DFT. The (001) of NbP is cut with its metal outermost. Wherever its bare slab's outer plane isn't yet wholly of P, the method starts that slab again with its outer bilayer slid and turned over, so that each Nb lies over an atom of P in the next bilayer, and each P over one of Nb. The film is then joined to the substrate again. PET-MAD, with D3, tries 48 placings of the two relaxed slabs as rigid bodies, and r²SCAN+rVV10 relaxes the best. That cell ends 0.41 J/m² above the first, so the first is reported. In the reported joined cell, NbP's outer plane is still wholly of Nb. The other bare slab is the search's own, and may not be its lowest. Band edges are those of the unstrained bulk crystals in HSE06, plus any spin–orbit shift, lined up by the atoms' potentials in each slab's middle, and followed to the interface along any field there. The spin–orbit shifts of BaAgSb are HSE06's own, on that build. They're how far the whole zone's edges move, against the mean potential, when the coupling is turned on.", "check_against_measurements": {"summary": "The barriers were compared with published measurements on 249 pairs, whatever face was measured and with a pair's two barriers related by its measured gap, and were 0.45 eV off for electrons and 0.53 for holes (root mean square), with the largest misses on wide gaps. Their differences between two substrates under one metal beat predicting none, though for electrons only narrowly without the gaps of over 5 eV, but those between two metals on one substrate didn't: they were 0.44 eV off against 0.38, though 70% of those measured at 0.2 eV or more had the right sign. The works were compared with those of 62 pairs, mostly from liquid drops on ceramics or glass and then raised by 28% (the median by which the solid metals' calculated surface energies exceed their liquids' measured surface tensions), and were 0.76 J/m² too high on average, most of all on nitrides, SiC and diamond, and their differences were worse than predicting none (1.04 against 0.54 J/m²). The dipole is unchecked. Where two metals' barriers were calculated to differ by 0.65 eV or more, the measured difference was typically a third of that, so a ranking of metals is the calculation's, and may not hold in real contacts. The 25 electron barriers that were calculated at 0.6 eV or less, with 1.5 eV or more for holes, were 0.5 eV too low on average. About a fifth of the library was added after this comparison: most of its magnets, ordered alloys and semimetals, every crystal of over 24 atoms, and those with Pr, Nd or a noble gas. Eleven electron barriers with those metals, seven of them Cr's, were then 0.77 eV off, or 0.43 without Cr on BN, which was 2.2 eV too low. Three more were stopped unfinished.", "properties": {"electron barrier": {"bar": "missed, with an error in a change of substrate of 0.63 eV, against a bar of 0.40 and 1.31 for predicting no change", "least_change_taken_as_resolved": "0.65 eV"}, "hole barrier": {"bar": "missed, with an error in a change of substrate of 0.80 eV, against a bar of 0.40 and 1.71 for predicting no change", "least_change_taken_as_resolved": "0.8 eV"}}, "failed": {"a barrier's change between two metals on one substrate": "an error of 0.44 eV, against a bar of 0.40 and 0.38 for predicting no change", "work of separation": "an error in a change of 1.04 J/m², against a bar of 0.45 and 0.54 for predicting no change"}}, "known_limit": "Against measurements of liquid metals on crystals with a gap, this method's works of separation did worse than predicting no change. They are those of ideal, clean faces, and can be many times the measured ones, above all on diamond, SiC and nitrides.", "warnings": ["Nothing tests how far the two crystals would react in time, or whether this interface could be grown. Other faces, endings or oxygen contents can give very different values."], "caution": "Some of these results are doubtful; see the notes after them.", "substrate": {"formula": "BaAgSb", "space_group": "P6_3/mmc", "lattice_lengths_A": [4.844, 4.844, 9.208], "face": "(10-10)", "cells_in_the_ending": 1, "outer_planes_before_relaxing": "Ag, Sb at 1.4 Å, Ba₂ at 2.8 Å", "on_the_relaxed_bare_face": "each element's outermost atom lies at a depth of 0.0 Å for Ag, 1.0 Å for Sb and 2.5 Å for Ba", "hse06_gap_eV": 0.32, "r2scan_rvv10_gap_without_spin_orbit_coupling_eV": 0.26, "spin_orbit_coupling_included": true, "bare_ionisation_energy_eV": 3.4, "bare_electron_affinity_eV": 3.08}, "film": {"formula": "NbP", "space_group": "I4_1md", "lattice_lengths_A": [3.334, 3.334, 11.399], "face": "(001)", "cells_in_the_ending": 1, "outer_planes_before_relaxing": "Nb, P at 0.9 Å, Nb at 2.8 Å", "on_the_relaxed_bare_face": "each element's outermost atom lies at a depth of 0.0 Å for P and 0.9 Å for Nb", "note": "The lattice lengths are the unstrained crystal's, and the bare levels the strained film's.", "bare_work_function_eV": 4.59}, "fit": "4 cells of NbP(001) on 1 of BaAgSb(10-10), with [1-10] along [1-210], in 44.6 Å² and 76 atoms; the film is strained by +2.7% and −2.4% in the plane and +0.0% along its normal", "values": {"electron_barrier_eV": 0.62, "hole_barrier_eV": -0.29, "work_of_separation_J_per_m2": 1.06, "shortest_distance_across_A": 2.76, "interface_dipole_eV": 0.89}, "standard_errors": {"electron_barrier_eV": 0.29, "hole_barrier_eV": 0.29, "interface_dipole_eV": 0.29}, "definitions": {"electron_barrier_eV": "The substrate's conduction edge less the Fermi level.", "hole_barrier_eV": "The Fermi level less the substrate's valence edge.", "work_of_separation_J_per_m2": "The energy to part the interface into two relaxed slabs, with the film still strained.", "shortest_distance_across_A": "The shortest distance between an atom of the substrate and one of the film.", "interface_dipole_eV": "How far joining raises the film's levels against the substrate's, from where a common vacuum level puts them.", "standard_errors": "Rough allowances for tied endings, a field in a slab, charge in r²SCAN's bands or a semimetal's gap on the k-mesh. They aren't statistical, and leave out the method's own error."}, "search": ["the learned potential PET-MAD, with D3's dispersion, relaxed 32 placings, and has a work of separation of 2.52 J/m² for this one, against its own bare slabs", "BaAgSb ends, before relaxing and in one cell of its face, in Ag, Sb at 1.4 Å, Ba₂ at 2.8 Å", "NbP ends, before relaxing and in one cell of its face, in Nb, P at 0.9 Å, Nb at 2.8 Å"], "other_endings": [], "bonding": "shortest distance across 2.76 Å (P–Ag, the film's atom first); contacts within 1.17 times their covalent radii and 0.7 Å of both atoms' shortest: P–Ag 2.2 per nm² at 2.76 Å, Nb–Sb 9.0 per nm² at 2.99–3.06 Å, Nb–Ag 9.0 per nm² at 3.00–3.10 Å", "structure": {"cell_A": [[4.844, 0.0, 0.0], [0.0, 9.208, 0.0], [0.0, 0.0, 53.76]], "symbols": "Ag Sb Ba Ba Ag Sb Ag Sb Ba Ba Ag Sb Ag Sb Ba Ba Ag Sb Ag Sb Ba Ba Ag Sb Ag Sb Ba Ba Ag Sb Ag Sb Ba Ba Sb Ag P Nb P Nb P Nb P Nb P Nb P Nb P Nb P Nb P Nb P Nb P Nb P Nb P Nb P Nb P Nb P Nb P Nb P Nb P Nb P Nb", "substrate_atoms": 36, "positions_from_the_learned_potential_A": [[2.42, 6.9, 7.44], [0.0, 6.9, 8.5], [2.43, 9.2, 9.99], [2.42, 4.61, 9.99], [0.0, 6.91, 11.3], [0.0, 2.3, 11.24], [2.43, 2.3, 12.72], [2.42, 6.91, 12.7], [0.0, 0.0, 14.11], [0.0, 4.6, 14.11], [2.42, 6.91, 15.51], [2.42, 2.3, 15.51], [0.0, 2.3, 16.9], [0.0, 6.91, 16.9], [2.42, 0.0, 18.3], [2.42, 4.6, 18.3], [4.84, 6.91, 19.7], [4.84, 2.3, 19.7], [2.42, 2.3, 21.1], [2.42, 6.91, 21.1], [0.0, 0.0, 22.5], [0.0, 4.6, 22.5], [2.42, 6.91, 23.9], [2.42, 2.3, 23.9], [0.0, 2.3, 25.3], [0.0, 6.91, 25.3], [2.42, 0.0, 26.69], [2.42, 4.6, 26.69], [0.0, 6.91, 28.09], [0.0, 2.3, 28.08], [2.43, 2.3, 29.4], [2.43, 6.91, 29.47], [4.84, 9.19, 30.95], [0.0, 4.63, 30.95], [2.42, 2.3, 32.17], [2.43, 6.91, 32.21], [2.43, 6.9, 46.32], [0.01, 6.9, 45.43], [1.22, 5.75, 43.5], [3.64, 5.75, 42.53], [4.84, 6.91, 40.64], [2.42, 6.91, 39.7], [1.21, 8.04, 37.8], [3.63, 8.07, 36.84], [2.42, 6.91, 34.95], [4.84, 6.91, 34.11], [2.43, 2.3, 46.32], [0.01, 2.3, 45.43], [1.22, 1.15, 43.5], [3.64, 1.15, 42.53], [4.84, 2.3, 40.64], [2.42, 2.3, 39.7], [1.23, 3.45, 37.81], [3.67, 3.47, 36.87], [2.42, 2.3, 35.1], [4.84, 2.31, 34.07], [0.0, 9.2, 46.32], [2.43, 9.2, 45.43], [3.64, 8.06, 43.5], [1.21, 8.06, 42.53], [2.42, 9.21, 40.64], [4.84, 9.21, 39.7], [3.61, 1.15, 37.81], [1.17, 1.13, 36.87], [4.83, 0.01, 34.89], [2.4, 0.04, 34.12], [0.0, 4.6, 46.32], [2.43, 4.6, 45.43], [3.64, 3.45, 43.5], [1.21, 3.45, 42.53], [2.42, 4.6, 40.64], [4.84, 4.6, 39.7], [3.63, 5.77, 37.8], [1.2, 5.74, 36.84], [0.01, 4.6, 34.89], [2.44, 4.57, 34.12]], "relaxed_positions_A": [[2.42, 6.9, 7.44], [0.0, 6.9, 8.5], [2.43, 9.2, 9.99], [2.42, 4.61, 9.99], [0.0, 6.91, 11.3], [0.0, 2.3, 11.24], [2.43, 2.3, 12.72], [2.42, 6.91, 12.7], [0.0, 0.0, 14.11], [0.0, 4.6, 14.11], [2.42, 6.91, 15.51], [2.42, 2.3, 15.51], [0.0, 2.3, 16.9], [0.0, 6.91, 16.9], [2.42, 0.0, 18.3], [2.42, 4.6, 18.3], [4.84, 6.91, 19.7], [4.84, 2.3, 19.7], [2.42, 2.3, 21.1], [2.42, 6.91, 21.1], [0.0, 0.0, 22.5], [0.0, 4.6, 22.5], [2.42, 6.91, 23.9], [2.42, 2.3, 23.9], [0.0, 2.3, 25.3], [0.0, 6.91, 25.3], [2.42, 0.0, 26.69], [2.42, 4.6, 26.69], [-0.0, 6.91, 28.08], [-0.0, 2.3, 28.09], [2.42, 2.3, 29.44], [2.42, 6.91, 29.47], [4.83, 9.15, 30.92], [0.02, 4.67, 30.91], [2.42, 2.3, 32.23], [2.42, 6.91, 32.24], [2.43, 6.9, 46.39], [0.01, 6.9, 45.5], [1.22, 5.75, 43.57], [3.64, 5.75, 42.6], [4.84, 6.91, 40.71], [2.42, 6.91, 39.77], [1.21, 8.05, 37.87], [3.64, 8.06, 36.92], [2.42, 6.91, 35.0], [4.84, 6.91, 34.17], [2.43, 2.3, 46.39], [0.01, 2.3, 45.5], [1.22, 1.15, 43.57], [3.64, 1.15, 42.6], [4.84, 2.3, 40.71], [2.42, 2.3, 39.77], [1.21, 3.46, 37.88], [3.65, 3.47, 36.93], [2.42, 2.3, 35.11], [4.84, 2.3, 34.1], [0.0, 9.2, 46.39], [2.43, 9.21, 45.5], [3.64, 8.06, 43.57], [1.22, 8.06, 42.6], [2.42, 9.21, 40.71], [4.84, 9.21, 39.77], [3.63, 1.15, 37.88], [1.19, 1.14, 36.93], [4.82, 0.01, 34.96], [2.4, 0.01, 34.15], [0.0, 4.6, 46.39], [2.43, 4.6, 45.5], [3.64, 3.45, 43.57], [1.22, 3.45, 42.6], [2.42, 4.6, 40.71], [4.84, 4.6, 39.77], [3.63, 5.76, 37.87], [1.2, 5.75, 36.92], [0.02, 4.59, 34.96], [2.44, 4.6, 34.15]], "largest_force_eV_per_A": 0.051}, "notes_on_the_results": {"warnings": ["The Fermi level has reached r²SCAN's own valence band, whose carriers hold it back, so the barriers are less sure. The edges are read just behind the relaxed atoms.", "A negative barrier's size isn't reliable, since the edges were corrected after the charge had settled, and the k-mesh misses the band's extremum. It means that there is little or no barrier, and that the other is about the gap.", "The joined cell has rearranged, moving an atom of Ag in BaAgSb by 5.4 Å, and another search could end elsewhere.", "The crystals have begun to react or mix, and the values include that. These atoms have lost at least half of their shortest bonds to their own crystal, and are bonded to the other: 1 Sb of BaAgSb (from Ag to Nb) and 1 Ag of BaAgSb (from Sb to P).", "Alone, the slab of NbP has rearranged, moving an atom of Nb by 2.0 Å. Its bare levels are that slab's, and the work is measured against it.", "The new slab is one more start, and not a search of the face's reconstructions, and the second joined cell is one more placing. A lower joined cell would have a higher work, and could have another line-up and dipole. The comparison with measurements had each search's own bare slabs and joined cell, so it doesn't test a work that is found this way.", "The comparison with measurements had no search of the whole zone, and took every spin–orbit shift from r²SCAN, so it doesn't test how the edges of BaAgSb are found here."]}, "run_times": ["structure search with the learned potential PET-MAD and D3 (76 atoms): 145 s on 16 vCPUs (AMD EPYC).", "r²SCAN+rVV10 potentials and edges of a bulk crystal in our DFT code (6 atoms): 6 s on 16 vCPUs (AMD EPYC).", "HSE06 band edges of a bulk crystal in our DFT code (6 atoms): 11 s on 16 vCPUs (AMD EPYC).", "r²SCAN+rVV10 relaxation of a slab in our DFT code, 3 runs (36 to 76 atoms): 36 to 169 s each on 16 vCPUs (AMD EPYC).", "r²SCAN+rVV10 single point of a slab in our DFT code, 3 runs (36 to 76 atoms): 30 to 172 s each on 16 vCPUs (AMD EPYC).", "r²SCAN+rVV10 single point of a slab in our DFT code, 2 runs (76 atoms): 311 to 352 s each on 16 vCPUs (Intel Xeon).", "r²SCAN+rVV10 single point of a slab in our DFT code, 3 runs (36 to 40 atoms): 37 to 130 s each on 8 vCPUs (AMD EPYC).", "potentials and band edges of a bulk crystal in our DFT code, in r²SCAN+rVV10 (6 atoms): 28 s on 16 vCPUs (Intel Xeon).", "r²SCAN+rVV10 relaxation of a slab in our DFT code (40 atoms): 62 s on 8 vCPUs (AMD EPYC).", "search of a film's placings with the learned potential PET-MAD and D3 (76 atoms): 34 s on 16 vCPUs (Intel Xeon).", "r²SCAN+rVV10 relaxation of a slab in our DFT code (76 atoms): 246 s on 16 vCPUs (Intel Xeon).", "HSE06 band edges of BaAgSb, at listed points and over the zone, in our DFT code (6 atoms): 20 s on 16 vCPUs (Intel Xeon).", "HSE06 band edges of BaAgSb over the zone, without and with spin–orbit coupling, each started from r²SCAN, in our DFT code (6 atoms): 110 s on 16 vCPUs (Intel Xeon)."]}